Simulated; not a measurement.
{"material": "Pm-3m LiTl(110) on P2₁3 RuGe(110)", "family": "metals on semiconductors and insulators", "design": {"substrate": "RuGe", "film": "LiTl", "fit": 1}, "method": "One abrupt interface between two stoichiometric slabs in vacuum, at 0 K, with the film strained to the substrate. Indices are on the axes of each space group's standard setting. Each crystal was relaxed beforehand in r²SCAN+rVV10 in VASP. The learned potential PET-MAD ranked its faces and endings, and with D3 chose the arrangement, and but for magnetic metals and some other magnets set the film's thinning and inner displacements and each slab's far face, which DFT holds as they are. r²SCAN+rVV10 in our DFT code (PAW, 480 eV, dipole correction) relaxed up to 6 Å on each side of the interface, and the same atoms of each slab alone, for up to three pairs of endings. The values are those of the pair with the highest work of separation less the cost of its two cuts, which is the potential's less what the bare slabs gain in DFT. Band edges are those of the unstrained bulk crystals in HSE06, plus any spin–orbit shift from r²SCAN in VASP, lined up by the atoms' potentials in each slab's middle, and followed to the interface along any field there.", "check_against_measurements": {"summary": "The barriers were compared with published measurements on 249 pairs, whatever face was measured and with a pair's two barriers related by its measured gap, and were 0.45 eV off for electrons and 0.53 for holes (root mean square), with the largest misses on wide gaps. Their differences between two substrates under one metal beat predicting none, though for electrons only narrowly without the gaps of over 5 eV, but those between two metals on one substrate didn't: they were 0.44 eV off against 0.38, though 70% of those measured at 0.2 eV or more had the right sign. The works were compared with those of 62 pairs, mostly from liquid drops on ceramics or glass and then raised by 28% (the median by which the solid metals' calculated surface energies exceed their liquids' measured surface tensions), and were 0.76 J/m² too high on average, most of all on nitrides, SiC and diamond, and their differences were worse than predicting none (1.04 against 0.54 J/m²). The dipole is unchecked. Where two metals' barriers were calculated to differ by 0.65 eV or more, the measured difference was typically a third of that, so a ranking of metals is the calculation's, and may not hold in real contacts. The 25 electron barriers that were calculated at 0.6 eV or less, with 1.5 eV or more for holes, were 0.5 eV too low on average. About a fifth of the library was added after this comparison: most of its magnets, ordered alloys and semimetals, every crystal of over 24 atoms, and those with Pr, Nd or a noble gas. Eleven electron barriers with those metals, seven of them Cr's, were then 0.77 eV off, or 0.43 without Cr on BN, which was 2.2 eV too low. Three more were stopped unfinished.", "properties": {"electron barrier": {"bar": "missed, with an error in a change of substrate of 0.63 eV, against a bar of 0.40 and 1.31 for predicting no change", "least_change_taken_as_resolved": "0.65 eV"}, "hole barrier": {"bar": "missed, with an error in a change of substrate of 0.80 eV, against a bar of 0.40 and 1.71 for predicting no change", "least_change_taken_as_resolved": "0.8 eV"}}, "failed": {"a barrier's change between two metals on one substrate": "an error of 0.44 eV, against a bar of 0.40 and 0.38 for predicting no change", "work of separation": "an error in a change of 1.04 J/m², against a bar of 0.45 and 0.54 for predicting no change"}}, "known_limit": "Against measurements of liquid metals on crystals with a gap, this method's works of separation did worse than predicting no change. They are those of ideal, clean faces, and can be many times the measured ones, above all on diamond, SiC and nitrides.", "warnings": ["Nothing tests how far the two crystals would react in time, or whether this interface could be grown. Other faces, endings or oxygen contents can give very different values."], "caution": "Some of these results are doubtful; see the notes after them.", "substrate": {"formula": "RuGe", "space_group": "P2_13", "lattice_lengths_A": [4.843, 4.843, 4.843], "face": "(110)", "cells_in_the_ending": 1, "outer_planes_before_relaxing": "Ge, RuGe at 0.6 Å, Ru₂ at 1.4 Å, RuGe at 2.3 Å", "on_the_relaxed_bare_face": "each element's outermost atom lies at a depth of 0.0 Å for Ge and 0.7 Å for Ru", "hse06_gap_eV": 0.55, "r2scan_rvv10_gap_without_spin_orbit_coupling_eV": 0.19, "spin_orbit_coupling_included": true, "bare_ionisation_energy_eV": 5.29, "bare_electron_affinity_eV": 4.74}, "film": {"formula": "LiTl", "space_group": "Pm-3m", "lattice_lengths_A": [3.43, 3.43, 3.43], "face": "(110)", "cells_in_the_ending": 1, "outer_planes_before_relaxing": "LiTl, LiTl at 2.4 Å", "on_the_relaxed_bare_face": "each element's outermost atom lies at a depth of 0.0 Å for Li and 0.3 Å for Tl", "note": "The lattice lengths are the unstrained crystal's, and the bare levels the strained film's.", "bare_work_function_eV": 3.54}, "fit": "2 cells of LiTl(110) on 1 of RuGe(110), with [1-10] along [001], in 33.2 Å² and 76 atoms; the film is strained by −0.2% and −0.2% in the plane and +0.2% along its normal", "values": {"electron_barrier_eV": 0.37, "hole_barrier_eV": 0.18, "work_of_separation_J_per_m2": 1.99, "shortest_distance_across_A": 2.51, "interface_dipole_eV": -1.58}, "standard_errors": {"electron_barrier_eV": 0.2, "hole_barrier_eV": 0.2, "interface_dipole_eV": 0.2}, "definitions": {"electron_barrier_eV": "The substrate's conduction edge less the Fermi level.", "hole_barrier_eV": "The Fermi level less the substrate's valence edge.", "work_of_separation_J_per_m2": "The energy to part the interface into two relaxed slabs, with the film still strained.", "shortest_distance_across_A": "The shortest distance between an atom of the substrate and one of the film.", "interface_dipole_eV": "How far joining raises the film's levels against the substrate's, from where a common vacuum level puts them.", "standard_errors": "Rough allowances for tied endings, a field in a slab, charge in r²SCAN's bands or a semimetal's gap on the k-mesh. They aren't statistical, and leave out the method's own error."}, "search": ["the learned potential PET-MAD, with D3's dispersion, relaxed 32 placings, and has a work of separation of 1.93 J/m² for this one", "RuGe ends, before relaxing and in one cell of its face, in Ge, RuGe at 0.6 Å, Ru₂ at 1.4 Å, RuGe at 2.3 Å", "LiTl ends, before relaxing and in one cell of its face, in LiTl, LiTl at 2.4 Å"], "other_endings": [], "bonding": "shortest distance across 2.51 Å (Li–Ge, the film's atom first); contacts within 1.17 times their covalent radii and 0.7 Å of both atoms' shortest: Li–Ge 9.0 per nm² at 2.51–2.86 Å, Tl–Ru 15.1 per nm² at 2.80–3.34 Å, Li–Ru 6.0 per nm² at 2.80–3.03 Å, Tl–Ge 3.0 per nm² at 2.84 Å", "structure": {"cell_A": [[4.843, 0.0, 0.0], [0.0, 6.849, 0.0], [0.0, 0.0, 48.0]], "symbols": "Ge Ru Ge Ru Ru Ru Ge Ge Ge Ru Ge Ru Ru Ru Ge Ge Ge Ru Ge Ru Ru Ru Ge Ge Ge Ru Ge Ru Ru Ru Ge Ge Ge Ru Ge Ru Ru Ru Ge Ge Ge Ru Ge Ru Ru Ru Ge Ge Ge Ru Ge Ru Ru Ru Ge Ge Li Tl Li Tl Li Tl Li Tl Li Tl Li Tl Li Tl Li Tl Li Tl Li Tl", "substrate_atoms": 56, "positions_from_the_learned_potential_A": [[1.74, 0.16, 6.72], [4.22, 0.81, 7.35], [0.67, 2.88, 7.33], [3.05, 3.3, 8.11], [0.72, 5.17, 8.18], [1.83, 0.89, 9.06], [3.23, 5.68, 8.72], [4.08, 1.66, 9.62], [1.64, 3.45, 10.08], [4.19, 4.27, 10.67], [0.79, 6.21, 10.68], [3.04, 6.84, 11.54], [0.63, 1.71, 11.59], [1.8, 4.3, 12.4], [3.21, 2.3, 12.4], [4.05, 5.14, 12.99], [1.63, 0.0, 13.52], [4.22, 0.83, 14.11], [0.79, 2.83, 14.11], [3.04, 3.42, 14.95], [0.62, 5.14, 14.99], [1.8, 0.88, 15.83], [3.21, 5.73, 15.83], [4.05, 1.71, 16.42], [1.63, 3.42, 16.95], [4.22, 4.26, 17.54], [0.79, 6.26, 17.54], [3.04, 0.0, 18.37], [0.62, 1.71, 18.42], [1.8, 4.3, 19.25], [3.21, 2.3, 19.25], [4.05, 5.14, 19.84], [1.63, 0.0, 20.37], [4.22, 0.83, 20.96], [0.79, 2.83, 20.96], [3.04, 3.42, 21.8], [0.62, 5.14, 21.84], [1.8, 0.88, 22.67], [3.21, 5.73, 22.67], [4.05, 1.71, 23.27], [1.63, 3.42, 23.79], [4.22, 4.26, 24.39], [0.79, 6.26, 24.39], [3.05, 6.84, 25.22], [0.61, 1.72, 25.26], [1.79, 4.31, 26.1], [3.19, 2.32, 26.1], [4.07, 5.1, 26.72], [1.63, 6.85, 27.19], [4.23, 0.82, 27.76], [0.77, 2.86, 27.86], [3.04, 3.39, 28.66], [0.63, 5.19, 28.73], [1.81, 0.87, 29.53], [3.16, 5.7, 29.4], [4.14, 1.69, 30.0], [3.32, 0.81, 41.28], [0.9, 2.52, 41.18], [0.91, 0.82, 38.72], [3.34, 2.53, 38.9], [3.34, 0.82, 36.41], [0.92, 2.53, 36.41], [0.88, 0.82, 34.06], [3.36, 2.57, 34.07], [3.01, 0.77, 32.03], [1.42, 3.15, 31.18], [3.32, 4.24, 41.28], [0.9, 5.95, 41.18], [0.91, 4.24, 38.72], [3.34, 5.95, 38.9], [3.34, 4.24, 36.41], [0.92, 5.95, 36.41], [0.95, 4.22, 33.84], [3.33, 5.84, 34.06], [3.79, 4.14, 31.49], [0.73, 6.2, 31.59]], "relaxed_positions_A": [[1.74, 0.16, 6.72], [4.22, 0.81, 7.35], [0.67, 2.88, 7.33], [3.05, 3.3, 8.11], [0.72, 5.17, 8.18], [1.83, 0.89, 9.06], [3.23, 5.68, 8.72], [4.08, 1.66, 9.62], [1.64, 3.45, 10.08], [4.19, 4.27, 10.67], [0.79, 6.21, 10.68], [3.04, 6.84, 11.54], [0.63, 1.71, 11.59], [1.8, 4.3, 12.4], [3.21, 2.3, 12.4], [4.05, 5.14, 12.99], [1.63, 0.0, 13.52], [4.22, 0.83, 14.11], [0.79, 2.83, 14.11], [3.04, 3.42, 14.95], [0.62, 5.14, 14.99], [1.8, 0.88, 15.83], [3.21, 5.73, 15.83], [4.05, 1.71, 16.42], [1.63, 3.42, 16.95], [4.22, 4.26, 17.54], [0.79, 6.26, 17.54], [3.04, 0.0, 18.37], [0.62, 1.71, 18.42], [1.8, 4.3, 19.25], [3.21, 2.3, 19.25], [4.05, 5.14, 19.84], [1.63, 0.0, 20.37], [4.22, 0.83, 20.96], [0.79, 2.83, 20.96], [3.04, 3.42, 21.8], [0.62, 5.14, 21.84], [1.8, 0.88, 22.67], [3.21, 5.73, 22.67], [4.05, 1.71, 23.27], [1.63, 3.42, 23.79], [4.22, 4.26, 24.39], [0.79, 6.26, 24.39], [3.06, 6.85, 25.21], [0.63, 1.72, 25.25], [1.79, 4.31, 26.08], [3.22, 2.33, 26.09], [4.06, 5.12, 26.71], [1.64, 6.86, 27.18], [4.25, 0.85, 27.76], [0.8, 2.89, 27.9], [3.07, 3.43, 28.67], [0.64, 5.23, 28.69], [1.82, 0.9, 29.49], [3.19, 5.73, 29.46], [4.13, 1.71, 30.03], [3.22, 0.81, 41.25], [0.79, 2.52, 41.15], [0.81, 0.81, 38.69], [3.23, 2.53, 38.88], [3.23, 0.82, 36.39], [0.81, 2.53, 36.39], [0.83, 0.8, 34.04], [3.3, 2.55, 34.07], [2.98, 0.74, 32.04], [1.44, 3.15, 31.18], [3.22, 4.24, 41.25], [0.79, 5.94, 41.15], [0.81, 4.24, 38.69], [3.23, 5.95, 38.88], [3.23, 4.24, 36.39], [0.81, 5.95, 36.39], [0.91, 4.22, 33.85], [3.28, 5.83, 34.04], [3.81, 4.12, 31.53], [0.69, 6.21, 31.54]], "largest_force_eV_per_A": 0.033}, "notes_on_the_results": {"warnings": ["Alone, the slab of RuGe has states deep in its gap, as a face that isn't fully reconstructed does. Its bare levels, the dipole and the work may therefore be far from a real surface's, and so may the line-up where the crystals hardly bond.", "The Fermi level has reached r²SCAN's own valence band, whose carriers hold it back, so the barriers are less sure. The edges are read just behind the relaxed atoms."]}, "run_times": ["structure search with the learned potential PET-MAD and D3 (76 atoms): 178 s on 16 vCPUs (AMD EPYC).", "r²SCAN+rVV10 potentials and edges of a bulk crystal in our DFT code (8 atoms): 8 s on 16 vCPUs (AMD EPYC).", "HSE06 band edges of a bulk crystal in our DFT code (8 atoms): 30 s on 16 vCPUs (Intel Xeon).", "r²SCAN+rVV10 relaxation of a slab in our DFT code, 3 runs (20 to 76 atoms): 23 to 366 s each on 16 vCPUs (AMD EPYC).", "r²SCAN+rVV10 single point of a slab in our DFT code, 3 runs (20 to 76 atoms): 14 to 216 s each on 16 vCPUs (AMD EPYC)."]}